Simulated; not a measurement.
{"material": "P6/mmm ThNi₂(10-10) on Ibam SiS₂(010)", "family": "metals on semiconductors and insulators", "design": {"substrate": "SiS2", "film": "ThNi2", "fit": 1}, "method": "One abrupt interface between two stoichiometric slabs in vacuum, at 0 K, with the film strained to the substrate. Indices are on the axes of each space group's standard setting. Each crystal was relaxed beforehand in r²SCAN+rVV10 in VASP. The learned potential PET-MAD ranked its faces and endings, and with D3 chose the arrangement, and but for magnetic metals and some other magnets set the film's thinning and inner displacements and each slab's far face, which DFT holds as they are. r²SCAN+rVV10 in our DFT code (PAW, 480 eV, dipole correction) relaxed up to 6 Å on each side of the interface, and the same atoms of each slab alone, for up to three pairs of endings. The values are those of the pair with the highest work of separation less the cost of its two cuts, which is the potential's less what the bare slabs gain in DFT. Band edges are those of the unstrained bulk crystals in HSE06, plus any spin–orbit shift from r²SCAN in VASP, lined up by the atoms' potentials in each slab's middle, and followed to the interface along any field there.", "check_against_measurements": {"summary": "The barriers were compared with published measurements on 249 pairs, whatever face was measured and with a pair's two barriers related by its measured gap, and were 0.45 eV off for electrons and 0.53 for holes (root mean square), with the largest misses on wide gaps. Their differences between two substrates under one metal beat predicting none, though for electrons only narrowly without the gaps of over 5 eV, but those between two metals on one substrate didn't: they were 0.44 eV off against 0.38, though 70% of those measured at 0.2 eV or more had the right sign. The works were compared with those of 62 pairs, mostly from liquid drops on ceramics or glass and then raised by 28% (the median by which the solid metals' calculated surface energies exceed their liquids' measured surface tensions), and were 0.76 J/m² too high on average, most of all on nitrides, SiC and diamond, and their differences were worse than predicting none (1.04 against 0.54 J/m²). The dipole is unchecked. Where two metals' barriers were calculated to differ by 0.65 eV or more, the measured difference was typically a third of that, so a ranking of metals is the calculation's, and may not hold in real contacts. The 25 electron barriers that were calculated at 0.6 eV or less, with 1.5 eV or more for holes, were 0.5 eV too low on average. About a fifth of the library was added after this comparison: most of its magnets, ordered alloys and semimetals, every crystal of over 24 atoms, and those with Pr, Nd or a noble gas. Eleven electron barriers with those metals, seven of them Cr's, were then 0.77 eV off, or 0.43 without Cr on BN, which was 2.2 eV too low. Three more were stopped unfinished.", "properties": {"electron barrier": {"bar": "missed, with an error in a change of substrate of 0.63 eV, against a bar of 0.40 and 1.31 for predicting no change", "least_change_taken_as_resolved": "0.65 eV"}, "hole barrier": {"bar": "missed, with an error in a change of substrate of 0.80 eV, against a bar of 0.40 and 1.71 for predicting no change", "least_change_taken_as_resolved": "0.8 eV"}}, "failed": {"a barrier's change between two metals on one substrate": "an error of 0.44 eV, against a bar of 0.40 and 0.38 for predicting no change", "work of separation": "an error in a change of 1.04 J/m², against a bar of 0.45 and 0.54 for predicting no change"}}, "known_limit": "Against measurements of liquid metals on crystals with a gap, this method's works of separation did worse than predicting no change. They are those of ideal, clean faces, and can be many times the measured ones, above all on diamond, SiC and nitrides. Our DFT code often warns that a k-mesh, which is shifted off Γ, lacks the crystal's symmetry. For 107 bulk crystals with that warning, the HSE06 gaps were within 0.1 eV of VASP's. Its effect on the slabs is untested.", "warnings": ["Nothing tests how far the two crystals would react in time, or whether this interface could be grown. Other faces, endings or oxygen contents can give very different values."], "caution": "Some of these results are doubtful; see the notes after them.", "substrate": {"formula": "SiS2", "space_group": "Ibam", "lattice_lengths_A": [5.58, 9.494, 5.525], "face": "(010)", "cells_in_the_ending": 1, "outer_planes_before_relaxing": "S₂, Si₂ at 1.1 Å, S₂ at 2.3 Å", "on_the_relaxed_bare_face": "each element's outermost atom lies at a depth of 0.0 Å for S and 1.2 Å for Si", "hse06_gap_eV": 3.88, "r2scan_rvv10_gap_without_spin_orbit_coupling_eV": 3.13, "spin_orbit_coupling_included": false, "bare_ionisation_energy_eV": 6.88, "bare_electron_affinity_eV": 3.01}, "film": {"formula": "ThNi2", "space_group": "P6/mmm", "lattice_lengths_A": [4.066, 4.066, 3.759], "face": "(10-10)", "cells_in_the_ending": 1, "outer_planes_before_relaxing": "Ni, Ni at 1.2 Å, Th at 2.3 Å", "on_the_relaxed_bare_face": "each element's outermost atom lies at a depth of 0.0 Å for Ni and 1.7 Å for Th", "note": "The lattice lengths are the unstrained crystal's, and the bare levels the strained film's.", "bare_work_function_eV": 4.74}, "fit": "2 cells of ThNi₂(10-10) on 1 of SiS₂(010), with [1-21-3] along [001], in 30.8 Å² and 48 atoms; the film is strained by +4.5% and −3.5% in the plane and +0.7% along its normal", "values": {"electron_barrier_eV": 2.33, "hole_barrier_eV": 1.55, "work_of_separation_J_per_m2": 2.49, "shortest_distance_across_A": 2.16, "interface_dipole_eV": -0.6}, "standard_errors": {}, "definitions": {"electron_barrier_eV": "The substrate's conduction edge less the Fermi level.", "hole_barrier_eV": "The Fermi level less the substrate's valence edge.", "work_of_separation_J_per_m2": "The energy to part the interface into two relaxed slabs, with the film still strained.", "shortest_distance_across_A": "The shortest distance between an atom of the substrate and one of the film.", "interface_dipole_eV": "How far joining raises the film's levels against the substrate's, from where a common vacuum level puts them."}, "search": ["the learned potential PET-MAD, with D3's dispersion, relaxed 30 placings of 3 pairs of endings, and has a work of separation of 2.67 J/m² for this one", "SiS₂ ends, before relaxing and in one cell of its face, in S₂, Si₂ at 1.1 Å, S₂ at 2.3 Å", "ThNi₂ ends, before relaxing and in one cell of its face, in Ni, Ni at 1.2 Å, Th at 2.3 Å"], "other_endings": ["in the same DFT with ThNi₂ ending in Ni, Th at 1.2 Å, Ni at 2.3 Å, which ranks 0.81 J/m² behind: electron barrier 1.87 eV, hole barrier 2.01 eV, dipole −0.56 eV and work of separation 1.60 J/m², with a bare work function of 4.31 eV for ThNi₂ and Ni–S nearest across (its joined cell's furthest atom, of S, moved 0.90 Å; less sure, for the start of a reaction or of mixing)"], "bonding": "shortest distance across 2.16 Å (Ni–S, the film's atom first); contacts within 1.17 times their covalent radii and 0.7 Å of both atoms' shortest: Ni–S 29.2 per nm² at 2.16–2.34 Å, Ni–Si 22.7 per nm² at 2.18–2.73 Å", "structure": {"cell_A": [[5.525, 0.0, 0.0], [0.0, 5.58, 0.0], [0.0, 0.0, 43.2]], "symbols": "S S Si Si S S S S Si Si S S S S Si Si S S S S Si Si S S Th Ni Ni Th Ni Ni Th Ni Ni Th Ni Ni Th Ni Ni Th Ni Ni Th Ni Ni Th Ni Ni", "substrate_atoms": 24, "positions_from_the_learned_potential_A": [[5.52, 3.94, 7.02], [2.76, 1.65, 7.01], [4.14, 2.79, 8.17], [1.38, 2.79, 8.16], [5.52, 1.63, 9.3], [2.76, 3.95, 9.31], [2.76, 1.17, 11.88], [0.0, 4.41, 11.88], [1.38, 5.58, 13.0], [4.14, 5.58, 13.0], [2.76, 4.41, 14.13], [0.0, 1.17, 14.13], [0.0, 3.96, 16.62], [2.76, 1.62, 16.62], [4.14, 2.79, 17.75], [1.38, 2.79, 17.75], [0.0, 1.62, 18.88], [2.76, 3.96, 18.88], [2.79, 0.85, 21.27], [0.04, 4.74, 21.26], [1.32, 0.55, 22.76], [4.1, 5.11, 22.72], [2.77, 3.6, 23.59], [5.43, 2.13, 23.15], [3.32, 4.19, 36.19], [0.55, 4.18, 35.57], [1.94, 2.79, 34.17], [1.93, 5.58, 32.91], [4.69, 0.0, 31.82], [0.54, 4.19, 30.6], [3.3, 4.19, 29.44], [0.53, 4.19, 28.29], [1.86, 2.7, 27.13], [2.06, 5.38, 25.88], [5.08, 0.35, 24.66], [0.7, 4.13, 23.36], [0.55, 1.4, 36.19], [3.31, 1.39, 35.57], [4.7, 0.01, 34.17], [4.69, 2.79, 32.91], [1.92, 2.79, 31.82], [3.3, 1.4, 30.6], [0.54, 1.4, 29.44], [3.34, 1.36, 28.29], [4.73, 0.01, 27.0], [4.52, 2.9, 25.93], [1.43, 2.17, 24.84], [3.36, 1.53, 23.36]], "relaxed_positions_A": [[5.52, 3.94, 7.02], [2.76, 1.65, 7.01], [4.14, 2.79, 8.17], [1.38, 2.79, 8.16], [5.52, 1.63, 9.3], [2.76, 3.95, 9.31], [2.76, 1.17, 11.88], [0.0, 4.41, 11.88], [1.38, 5.58, 13.0], [4.14, 5.58, 13.0], [2.76, 4.41, 14.13], [0.0, 1.17, 14.13], [0.0, 3.96, 16.62], [2.76, 1.62, 16.62], [4.14, 2.79, 17.75], [1.38, 2.79, 17.75], [0.0, 1.62, 18.88], [2.76, 3.96, 18.88], [2.81, 0.84, 21.25], [0.05, 4.73, 21.26], [1.3, 0.52, 22.68], [4.12, 5.11, 22.76], [2.77, 3.6, 23.63], [5.45, 2.12, 23.17], [3.28, 4.21, 36.2], [0.51, 4.2, 35.58], [1.9, 2.81, 34.17], [1.89, 5.6, 32.92], [4.64, 0.02, 31.83], [0.5, 4.21, 30.61], [3.26, 4.21, 29.45], [0.5, 4.21, 28.31], [1.86, 2.74, 27.15], [2.05, 5.38, 25.85], [5.12, 0.37, 24.7], [0.68, 4.13, 23.39], [0.51, 1.42, 36.2], [3.27, 1.41, 35.58], [4.66, 0.02, 34.17], [4.65, 2.81, 32.92], [1.88, 2.81, 31.83], [3.26, 1.42, 30.61], [0.5, 1.42, 29.45], [3.31, 1.37, 28.31], [4.69, 0.02, 27.04], [4.51, 2.9, 25.89], [1.46, 2.17, 24.86], [3.36, 1.53, 23.34]], "largest_force_eV_per_A": 0.031}, "notes_on_the_results": {"warnings": ["The crystals have begun to react or mix, and the values include that. These atoms have lost at least half of their shortest bonds to their own crystal, and are bonded to the other: 2 S of SiS₂ (from Si to Ni)."]}, "run_times": ["structure search with the learned potential PET-MAD and D3 (48 atoms): 119 s on 16 vCPUs (AMD EPYC).", "r²SCAN+rVV10 potentials and edges of a bulk crystal in our DFT code (6 atoms): 4 s on 16 vCPUs (AMD EPYC).", "HSE06 band edges of a bulk crystal in our DFT code (6 atoms): 7 s on 16 vCPUs (AMD EPYC).", "r²SCAN+rVV10 relaxation of a slab in our DFT code, 5 runs (24 to 48 atoms): 15 to 99 s each on 16 vCPUs (AMD EPYC).", "r²SCAN+rVV10 single point of a slab in our DFT code, 5 runs (24 to 48 atoms): 19 to 85 s each on 16 vCPUs (AMD EPYC, Intel Xeon)."]}